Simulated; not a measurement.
{"material": "Fm-3m LaP(100) on Fm-3m HfO₂(111)", "family": "junctions of semiconductors and insulators", "design": {"substrate": "HfO2 Fm-3m", "film": "LaP", "fit": 1}, "method": "One abrupt interface between two stoichiometric slabs in vacuum, at 0 K, with the film strained to the substrate. Indices are on the axes of each space group's standard setting. Each crystal was relaxed beforehand in r²SCAN+rVV10 in VASP. The learned potential PET-MAD ranked its faces and endings, and with D3 chose the arrangement, and but for magnetic metals and some other magnets set the film's thinning and inner displacements and each slab's far face, which DFT holds as they are. r²SCAN+rVV10 in our DFT code (PAW, 480 eV, dipole correction) relaxed up to 6 Å on each side of the interface, and the same atoms of each slab alone, for up to three pairs of endings. The values are those of the pair with the highest work of separation less the cost of its two cuts, which is the potential's less what the bare slabs gain in DFT. Band edges are those of the unstrained bulk crystals in HSE06, plus any spin–orbit shift from r²SCAN in VASP, lined up by the atoms' potentials in each slab's middle, and followed to the interface along any field there.", "check_against_measurements": {"summary": "The valence offsets were compared with published measurements on 103 pairs, whatever face was measured, and the conduction offsets on 40, many of them derived from measured gaps. They were 0.91 and 0.93 eV off (root mean square). Half of the valence offsets were within 0.38 eV, but 19 missed by over 1 eV, and the worst by 3.9 eV. Sorted afterwards, those with a face that is said to be made neutral by a partly filled plane, or with a warning of a field, did no better than predicting no change, and those with a gap of over 6 eV were about 1.2 eV off. The work and the dipole are unchecked. About a fifth of the library was added after this comparison: most of its magnets, ordered alloys and semimetals, every crystal of over 24 atoms, and those with Pr, Nd or a noble gas.", "properties": {"valence offset": {"bar": "missed, with a mean error in a change of 0.92 eV, against a bar of 0.35 and 1.76 for predicting no change", "least_change_taken_as_resolved": "0.95 eV"}, "conduction offset": {"bar": "missed, with a mean error in a change of 0.70 eV, against a bar of 0.35 and 1.42 for predicting no change", "least_change_taken_as_resolved": "0.95 eV"}}}, "known_limit": "Our DFT code often warns that a k-mesh, which is shifted off Γ, lacks the crystal's symmetry. For 107 bulk crystals with that warning, the HSE06 gaps were within 0.1 eV of VASP's. Its effect on the slabs is untested.", "warnings": ["Nothing tests how far the two crystals would react in time, or whether this interface could be grown. Other faces, endings or oxygen contents can give very different values."], "caution": "Some of these results are doubtful; see the notes after them.", "substrate": {"formula": "HfO2", "space_group": "Fm-3m", "lattice_lengths_A": [5.038, 5.038, 5.038], "face": "(111)", "cells_in_the_ending": 1, "outer_planes_before_relaxing": "O, Hf at 0.7 Å, O at 1.5 Å, O at 2.9 Å", "on_the_relaxed_bare_face": "each element's outermost atom lies at a depth of 0.0 Å for O and 0.8 Å for Hf", "hse06_gap_eV": 5.43, "r2scan_rvv10_gap_without_spin_orbit_coupling_eV": 4.29, "spin_orbit_coupling_included": true, "bare_ionisation_energy_eV": 7.87, "bare_electron_affinity_eV": 2.44}, "film": {"formula": "LaP", "space_group": "Fm-3m", "lattice_lengths_A": [6.05, 6.05, 6.05], "face": "(100)", "cells_in_the_ending": 1, "outer_planes_before_relaxing": "LaP, LaP at 3.0 Å", "on_the_relaxed_bare_face": "each element's outermost atom lies at a depth of 0.0 Å for P and 0.0 Å for La", "note": "The lattice lengths are the unstrained crystal's, and the bare levels the strained film's.", "hse06_gap_eV": 0.07, "r2scan_rvv10_gap_without_spin_orbit_coupling_eV": 0.05, "spin_orbit_coupling_included": true, "bare_ionisation_energy_eV": 3.97, "bare_electron_affinity_eV": 3.9}, "fit": "3 cells of LaP(100) on 5 of HfO₂(111), with [001] along [1-21], in 55.0 Å² and 153 atoms; the film is strained by +2.0% and −1.9% in the plane and +0.4% along its normal", "values": {"valence_offset_eV": 3.44, "conduction_offset_eV": -1.91, "work_of_separation_J_per_m2": 0.84, "shortest_distance_across_A": 2.48, "interface_dipole_eV": -0.45, "alignment": "straddling (type I), with the lower conduction edge in LaP and the higher valence edge in LaP"}, "standard_errors": {}, "definitions": {"valence_offset_eV": "The film's valence edge less the substrate's.", "conduction_offset_eV": "The film's conduction edge less the substrate's.", "work_of_separation_J_per_m2": "The energy to part the interface into two relaxed slabs, with the film still strained.", "shortest_distance_across_A": "The shortest distance between an atom of the substrate and one of the film.", "interface_dipole_eV": "How far joining raises the film's levels against the substrate's, from where a common vacuum level puts them."}, "search": ["the learned potential PET-MAD, with D3's dispersion, relaxed 32 placings, and has a work of separation of 1.04 J/m² for this one", "HfO₂ ends, before relaxing and in one cell of its face, in O, Hf at 0.7 Å, O at 1.5 Å, O at 2.9 Å", "LaP ends, before relaxing and in one cell of its face, in LaP, LaP at 3.0 Å"], "other_endings": [], "bonding": "shortest distance across 2.48 Å (La–O, the film's atom first); contacts within 1.17 times their covalent radii and 0.7 Å of both atoms' shortest: La–O 5.5 per nm² at 2.48–2.54 Å, P–Hf 1.8 per nm² at 2.75 Å", "structure": {"cell_A": [[0.0, 6.17, 0.0], [-8.906, -3.085, 0.0], [0.0, 0.0, 56.0]], "symbols": "O Hf O O Hf O O Hf O O Hf O O Hf O O Hf O O Hf O O Hf O O Hf O O Hf O O Hf O O Hf O O Hf O O Hf O O Hf O O Hf O O Hf O O Hf O O Hf O O Hf O O Hf O O Hf O O Hf O O Hf O O Hf O O Hf O O Hf O O Hf O O Hf O O Hf O O Hf O O Hf O O Hf O O Hf O O Hf O La P La P La P La P La P La P La P La P La P La P La P La P La P La P La P La P La P La P La P La P La P La P La P La P", "substrate_atoms": 105, "positions_from_the_learned_potential_A": [[-7.12, 2.06, 6.59], [-7.13, -0.01, 7.38], [-5.34, 1.03, 8.12], [-7.12, -0.0, 9.52], [-5.35, 1.03, 10.26], [-7.12, 2.06, 10.99], [-5.34, 1.03, 12.46], [-7.12, 2.06, 13.18], [-7.12, 0.0, 13.91], [-7.12, 2.06, 15.36], [-7.12, 0.0, 16.09], [-5.34, 1.03, 16.82], [-7.12, 0.0, 18.27], [-5.34, 1.03, 19.0], [-7.12, 2.06, 19.73], [-5.38, 1.17, 21.24], [-7.2, 1.99, 21.87], [-6.97, -0.1, 22.7], [-7.0, 2.13, 23.93], [-7.11, 0.07, 24.75], [-5.89, 1.31, 25.99], [-3.56, 2.06, 6.59], [-3.57, -0.01, 7.38], [-1.78, 1.03, 8.12], [-3.56, -0.0, 9.52], [-1.79, 1.03, 10.26], [-3.56, 2.06, 10.99], [-1.78, 1.03, 12.46], [-3.56, 2.06, 13.18], [-3.56, 0.0, 13.91], [-3.56, 2.06, 15.36], [-3.56, 0.0, 16.09], [-1.78, 1.03, 16.82], [-3.56, 0.0, 18.27], [-1.78, 1.03, 19.0], [-3.56, 2.06, 19.73], [-1.75, 1.15, 21.26], [-3.57, 2.08, 21.93], [-3.59, -0.0, 22.45], [-3.57, 1.82, 24.45], [-3.48, 0.06, 25.44], [-1.29, 1.2, 25.94], [-5.34, -1.03, 6.59], [-5.35, 3.08, 7.38], [-3.56, 4.11, 8.12], [-5.34, 3.08, 9.52], [-3.57, 4.11, 10.26], [-5.34, -1.03, 10.99], [-3.56, 4.11, 12.46], [-5.34, -1.03, 13.18], [-5.34, 3.09, 13.91], [-5.34, -1.03, 15.36], [-5.34, 3.09, 16.09], [-3.56, 4.11, 16.82], [-5.34, 3.09, 18.27], [-3.56, 4.11, 19.0], [-5.34, -1.03, 19.73], [-3.56, 4.06, 21.1], [-5.25, -1.01, 21.86], [-5.06, 3.34, 22.91], [-5.13, -0.8, 24.6], [-5.38, 3.17, 24.95], [-3.48, 3.89, 25.96], [-8.9, -1.03, 6.59], [-0.0, 6.16, 7.38], [-7.12, -2.06, 8.12], [-8.91, 3.08, 9.52], [-7.13, -2.06, 10.26], [-0.0, 2.06, 10.99], [-7.12, -2.06, 12.46], [0.0, 2.06, 13.18], [-0.0, 0.0, 13.91], [0.0, 2.06, 15.36], [-0.0, 0.0, 16.09], [-7.12, -2.06, 16.82], [-0.0, 0.0, 18.27], [-7.12, -2.06, 19.0], [0.0, 2.06, 19.73], [-7.12, -2.14, 21.26], [-8.84, -1.09, 21.87], [-0.11, 6.08, 22.66], [-0.08, 2.11, 23.94], [-8.88, -3.03, 24.7], [-7.21, -1.98, 25.46], [-1.78, 5.14, 6.59], [-1.78, 3.08, 7.38], [-8.9, 1.03, 8.12], [-1.78, 3.08, 9.52], [-0.01, 4.11, 10.26], [-1.78, 5.14, 10.99], [-0.0, 4.11, 12.46], [-1.78, 5.14, 13.18], [-1.78, 3.09, 13.91], [-1.78, 5.14, 15.36], [-1.78, 3.09, 16.09], [-0.0, 4.11, 16.82], [-1.78, 3.09, 18.27], [0.0, 4.11, 19.0], [-1.78, 5.14, 19.73], [-8.89, 0.94, 21.27], [-1.9, 5.16, 21.92], [-2.02, 3.27, 22.86], [-1.96, 5.35, 24.38], [-1.73, 3.15, 24.9], [-8.84, 1.11, 25.41], [-0.51, 3.82, 49.36], [-0.51, 0.73, 49.41], [-0.51, 0.73, 46.42], [-0.52, 3.81, 46.45], [-0.52, 3.81, 43.44], [-0.52, 0.72, 43.44], [-0.52, 0.72, 40.4], [-0.52, 3.81, 40.4], [-0.52, 3.81, 37.37], [-0.52, 0.72, 37.37], [-0.52, 0.72, 34.33], [-0.52, 3.81, 34.33], [-0.51, 3.82, 31.33], [-0.54, 0.75, 31.33], [-0.5, 0.86, 28.23], [-0.55, 3.81, 28.47], [-6.45, 3.82, 49.36], [-6.45, 0.73, 49.41], [-6.45, 0.73, 46.42], [-6.45, 3.81, 46.45], [-6.45, 3.81, 43.44], [-6.45, 0.72, 43.44], [-6.45, 0.72, 40.4], [-6.45, 3.81, 40.4], [-6.45, 3.81, 37.37], [-6.45, 0.72, 37.37], [-6.45, 0.72, 34.33], [-6.45, 3.81, 34.33], [-6.46, 3.83, 31.34], [-6.43, 0.76, 31.36], [-6.46, 0.86, 28.27], [-6.41, 3.85, 28.48], [-3.48, 0.73, 49.36], [-3.48, 3.82, 49.41], [-3.48, 3.82, 46.42], [-3.49, 0.73, 46.45], [-3.48, 0.72, 43.44], [-3.48, 3.81, 43.44], [-3.48, 3.81, 40.4], [-3.48, 0.72, 40.4], [-3.48, 0.72, 37.37], [-3.48, 3.81, 37.37], [-3.48, 3.81, 34.33], [-3.48, 0.72, 34.33], [-3.48, 0.7, 31.3], [-3.49, 3.8, 31.38], [-3.49, 3.76, 28.35], [-3.5, 0.55, 28.18]], "relaxed_positions_A": [[-7.12, 2.06, 6.59], [-7.13, -0.01, 7.38], [-5.34, 1.03, 8.12], [-7.12, -0.0, 9.52], [-5.35, 1.03, 10.26], [-7.12, 2.06, 10.99], [-5.34, 1.03, 12.46], [-7.12, 2.06, 13.18], [-7.12, 0.0, 13.91], [-7.12, 2.06, 15.36], [-7.12, 0.0, 16.09], [-5.34, 1.03, 16.82], [-7.12, 0.0, 18.27], [-5.34, 1.03, 19.0], [-7.12, 2.06, 19.73], [-5.38, 1.17, 21.22], [-7.18, 2.0, 21.87], [-7.02, -0.08, 22.65], [-7.02, 2.1, 23.92], [-7.11, 0.04, 24.7], [-5.81, 1.23, 25.9], [-3.56, 2.06, 6.59], [-3.57, -0.01, 7.38], [-1.78, 1.03, 8.12], [-3.56, -0.0, 9.52], [-1.79, 1.03, 10.26], [-3.56, 2.06, 10.99], [-1.78, 1.03, 12.46], [-3.56, 2.06, 13.18], [-3.56, 0.0, 13.91], [-3.56, 2.06, 15.36], [-3.56, 0.0, 16.09], [-1.78, 1.03, 16.82], [-3.56, 0.0, 18.27], [-1.78, 1.03, 19.0], [-3.56, 2.06, 19.73], [-1.74, 1.16, 21.23], [-3.57, 2.07, 21.99], [-3.58, -0.0, 22.38], [-3.56, 1.8, 24.31], [-3.51, 0.05, 25.37], [-1.35, 1.17, 25.86], [-5.34, -1.03, 6.59], [-5.35, 3.08, 7.38], [-3.56, 4.11, 8.12], [-5.34, 3.08, 9.52], [-3.57, 4.11, 10.26], [-5.34, -1.03, 10.99], [-3.56, 4.11, 12.46], [-5.34, -1.03, 13.18], [-5.34, 3.09, 13.91], [-5.34, -1.03, 15.36], [-5.34, 3.09, 16.09], [-3.56, 4.11, 16.82], [-5.34, 3.09, 18.27], [-3.56, 4.11, 19.0], [-5.34, -1.03, 19.73], [-3.56, 4.04, 21.11], [-5.25, -1.03, 21.94], [-5.13, 3.29, 22.87], [-5.14, -0.79, 24.36], [-5.4, 3.14, 24.95], [-3.52, 3.92, 25.84], [-8.9, -1.03, 6.59], [-0.0, 6.16, 7.38], [-7.12, -2.06, 8.12], [-8.91, 3.08, 9.52], [-7.13, -2.06, 10.26], [-0.0, 2.06, 10.99], [-7.12, -2.06, 12.46], [0.0, 2.06, 13.18], [0.0, 0.0, 13.91], [0.0, 2.06, 15.36], [0.0, 0.0, 16.09], [-7.12, -2.06, 16.82], [0.0, 0.0, 18.27], [-7.12, -2.06, 19.0], [0.0, 2.06, 19.73], [-7.12, -2.12, 21.22], [-8.86, -1.08, 21.87], [-0.08, 6.08, 22.62], [-0.08, 2.08, 23.92], [-8.89, -3.06, 24.67], [-7.19, -1.99, 25.37], [-1.78, 5.14, 6.59], [-1.78, 3.08, 7.38], [-8.9, 1.03, 8.12], [-1.78, 3.08, 9.52], [-0.01, 4.11, 10.26], [-1.78, 5.14, 10.99], [0.0, 4.11, 12.46], [-1.78, 5.14, 13.18], [-1.78, 3.09, 13.91], [-1.78, 5.14, 15.36], [-1.78, 3.09, 16.09], [0.0, 4.11, 16.82], [-1.78, 3.09, 18.27], [0.0, 4.11, 19.0], [-1.78, 5.14, 19.73], [-8.9, 0.95, 21.22], [-1.89, 5.15, 21.96], [-1.97, 3.25, 22.85], [-1.97, 5.37, 24.26], [-1.72, 3.1, 24.91], [-8.86, 1.1, 25.33], [-0.52, 3.82, 49.35], [-0.52, 0.74, 49.4], [-0.52, 0.74, 46.41], [-0.53, 3.82, 46.44], [-0.53, 3.81, 43.43], [-0.53, 0.73, 43.43], [-0.53, 0.73, 40.39], [-0.53, 3.81, 40.39], [-0.53, 3.81, 37.35], [-0.53, 0.73, 37.35], [-0.53, 0.73, 34.32], [-0.53, 3.81, 34.32], [-0.53, 3.82, 31.29], [-0.55, 0.74, 31.27], [-0.53, 0.82, 28.24], [-0.57, 3.79, 28.34], [-6.46, 3.82, 49.35], [-6.46, 0.74, 49.4], [-6.46, 0.74, 46.41], [-6.46, 3.82, 46.44], [-6.46, 3.81, 43.43], [-6.46, 0.73, 43.43], [-6.46, 0.73, 40.39], [-6.46, 3.81, 40.39], [-6.46, 3.81, 37.35], [-6.46, 0.73, 37.35], [-6.46, 0.73, 34.32], [-6.46, 3.81, 34.32], [-6.47, 3.82, 31.3], [-6.44, 0.74, 31.29], [-6.46, 0.82, 28.26], [-6.42, 3.82, 28.34], [-3.49, 0.74, 49.35], [-3.49, 3.82, 49.4], [-3.49, 3.82, 46.41], [-3.5, 0.73, 46.44], [-3.49, 0.73, 43.43], [-3.49, 3.81, 43.43], [-3.49, 3.81, 40.39], [-3.49, 0.73, 40.39], [-3.49, 0.73, 37.35], [-3.49, 3.81, 37.35], [-3.49, 3.81, 34.32], [-3.49, 0.73, 34.32], [-3.5, 0.71, 31.29], [-3.5, 3.79, 31.32], [-3.5, 3.78, 28.32], [-3.51, 0.56, 28.07]], "largest_force_eV_per_A": 0.06}, "notes_on_the_results": {"warnings": ["r²SCAN all but closes LaP's gap, so its edges are less sure."]}, "run_times": ["structure search with the learned potential PET-MAD and D3 (153 atoms): 453 s on 16 vCPUs (AMD EPYC).", "r²SCAN+rVV10 potentials and edges of a bulk crystal in our DFT code, 2 runs (2 to 3 atoms): 5 to 7 s each on 16 vCPUs (AMD EPYC, Intel Xeon).", "HSE06 band edges of a bulk crystal in our DFT code, 2 runs (2 to 3 atoms): 6 to 8 s each on 16 vCPUs (AMD EPYC, Intel Xeon).", "r²SCAN+rVV10 relaxation of a slab in our DFT code, 3 runs (48 to 153 atoms): 46 to 1,505 s each on 16 vCPUs (AMD EPYC).", "r²SCAN+rVV10 single point of a slab in our DFT code, 3 runs (48 to 153 atoms): 35 to 445 s each on 16 vCPUs (AMD EPYC)."]}